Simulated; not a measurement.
{"formula": "Rb3CmBr6", "space_group": "P2_1/c", "property": "orbital make-up of the electronic states", "method": {"name": "r²SCAN+rVV10, with Löwdin's projections of the states", "program": "our DFT code", "known_error": "In our tests on 61 crystals, our DFT code and VASP agreed within 0.05 eV on a centre and 1 point on a share nine times in ten, but another choice of orbitals often changes a share by 10 to 60% of itself, and typically moves a centre by 0.1 eV, or by 0.3 for an early metal's d and 0.7 for a metal's p."}, "notes": ["Our DFT code projects the states on free atoms' orbitals, made orthogonal by Löwdin's method, and our own script averages over energy, so counts and shares are approximate.", "A shell's centre is the mean energy of the middle 80% of its filled states, over all its element's atoms, and its marks are the means around their 10% and 90% points. Its count includes its share of the bonds, so a formally empty shell has one too.", "Energies are from the valence-band top, and states are counted down to −12 eV, or −17 for Rb 4p, Cm 6d and Br 4p. A shell may have gaps between its marks, so its centre is a mean and needn't be a level. Weight in a distant band can pull a mark far out, and the centre too.", "In reality the 5f states of Cm are much changed by spin–orbit coupling and by correlation, which are left out, so their figures are only a rough guide.", "The shares of the highest filled and the lowest empty state are means over any states that are degenerate with them. Those within 0.3 eV can differ, since a flatter band nearby can outweigh that state.", "The rest of the states lies in shells that aren't named, such as most elements' outer s, or in no orbital, as between the atoms. Most metals' empty p shells aren't projected on, so their neighbours' counts and shares take in part of that weight.", "The d shell of Cm is wide enough to take in part of the neighbours' states, so its weight in the filled states can be too high.", "These states are calculated without spin–orbit coupling, which would split Br 4p and Rb 4p.", "The remaining notes are on the crystal's structure and ground state.", "Nearly all the compounds of Cm from which the hull is built are copies of like elements' compounds, so a missing competing phase is likelier than usual.", "The gap of a halide in r²SCAN+rVV10 is typically 25 to 35% too narrow, by our tests.", "With spin–orbit coupling a gap in r²SCAN+rVV10 is usually too narrow, so it needn't be nearer the real one than the gap without.", "r²SCAN+rVV10 can choose the wrong magnetic order, or give one to a crystal that really has none."], "caution": "The crystal's structure or ground state is in some doubt; see the notes after the results.", "values": {"filled_shells": {"Rb 4p": {"electrons_per_atom": 6.0, "centre_eV": -9.11, "lower_mark_eV": -9.2, "upper_mark_eV": -9.0}, "Cm 6d": {"electrons_per_atom": 1.8, "centre_eV": null, "lower_mark_eV": null, "upper_mark_eV": -1.3}, "Cm 5f": {"electrons_per_atom": 7.1, "centre_eV": -1.62, "lower_mark_eV": -2.0, "upper_mark_eV": -0.5}, "Br 4p": {"electrons_per_atom": 5.6, "centre_eV": -1.06, "lower_mark_eV": -1.9, "upper_mark_eV": -0.4}}, "shares_within_0.3_eV_of_the_valence_band_top_percent": {"Br 4p": 82, "Cm 5f": 17, "the rest": 1}, "shares_within_0.3_eV_of_the_conduction_band_bottom_percent": {"Cm 5f": 96, "Br 4p": 2, "the rest": 2}, "shares_of_the_highest_filled_state_percent": {"Br 4p": 83, "Cm 5f": 16, "the rest": 1}, "shares_of_the_lowest_empty_state_percent": {"Cm 5f": 99, "the rest": 1}, "other_spins_edge_below_the_valence_band_top_eV": 0.3, "other_spins_edge_above_the_conduction_band_bottom_eV": 1.06, "top_and_bottom_have_opposite_spins": true}, "structure": {"cell": {"a": 7.812, "b": 8.693, "c": 13.459, "beta": 122.51}, "sites": [["Rb", "2a", 0, 0, 0], ["Rb", "4e", 0.2067, 0.0899, 0.7457], ["Cm", "2d", 0.5, 0, 0.5], ["Br", "4e", 0.1457, 0.1673, 0.447], ["Br", "4e", 0.272, 0.7187, 0.4259], ["Br", "4e", 0.4052, 0.056, 0.2671]], "relaxed_in": "r²SCAN+rVV10", "starting_structure": "a guess, made by putting other elements into another crystal's structure, with its cell estimated from like compounds, by learned potentials and a fit to DFT's volumes"}, "ground_state": {"method": "r²SCAN+rVV10", "program": "our DFT code", "energy_above_hull_meV_per_atom": 30, "magnetic_order": "ferromagnetic", "kind_of_order_is_decided_in_this_method": false}, "notes_on_the_results": {"notes": ["Part of Cm 6d lies far down, among the s bands, which pull its lower mark down to −13.3 eV, and can pull its centre too, which comes out at −3.21 eV, so neither is given as a value.", "The highest energy at which Rb 4p holds most of the states is −9.03 eV, and the next band begins 6.45 eV above that.", "The remaining notes are on the crystal's structure and ground state.", "The magnetic order is undecided, since the lowest states are too close to rank with confidence. The spins lie 7.8 Å or more apart and hardly couple, so they would be paramagnetic at all but the lowest temperatures.", "The gap depends on the order: in r²SCAN+rVV10 and on the same k-points, another state, with opposed spins and no net moment, has a gap that is 0.09 eV wider."]}, "run_times": {"this_property": ["Our DFT code, r²SCAN+rVV10 single point with density of states (20 atoms, 36 k-points, 245-point k-mesh for the density of states, spin-polarised): 3.3 min on 16 vCPUs (Intel Xeon)."]}}